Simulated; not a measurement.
{"subject": "Segregation of Rh to the Σ13 (510)[001] symmetric tilt boundary of Mo (bcc)", "series": ["Guests at the Σ13 (510)[001] symmetric tilt boundary of Mo (bcc), in which the guest changes", "Rh at the grain boundaries of Mo (bcc), in which the boundary changes", "Rh at the Σ13 (510)[001] symmetric tilt boundary of bcc metals, in which the host changes"], "method": "Plane-wave PAW r²SCAN, at a cutoff of 450 eV, with no spin–orbit coupling, zero-point energy or entropy. The periodic cell has 126 sites and one guest for every 0.76 nm² of the boundary, 9.3 Å from its images. Its size is fixed, and its second boundary, whose atoms are held, is 13.2 Å away. The learned potential PET-MAD proposed forms at the boundary from 22 starts. r²SCAN relaxed 6 of those forms, mostly the likeliest to be lowest. The perfect crystal, in a cell of 128 sites, was searched likewise. The starts had the guest both on sites and in holes, and an atom that it replaces goes to the perfect crystal. A guest beside a vacancy wasn't tried, and a large one may lie lower there. Relaxations ran to 0.015 eV/Å, looser than the program's default, on 6 k-points with a Gaussian smearing of 0.25 eV. Each energy is a single point on 30 k-points, at a smearing of 0.15 eV, with a search for lower electronic states, extrapolated to no smearing. In those the program solves a few k-points and interpolates to the rest, which isn't its default, and the search's trials take a coarser mesh. The other cells' meshes are about as dense. The other methods are such single points on r²SCAN's lowest structures, scaled to their own volume of Mo: PBEsol (360 eV, lengths × 0.9932) and RPBE (360 eV, lengths × 1.008). Neighbours are an element's atoms up to 1.25 times as far as its nearest. A segregation energy is a form's energy less that of the guest's lowest form in the perfect crystal, so a negative one means that the boundary binds it. Whether the guest would dissolve or precipitate isn't tested.", "known_errors": "In our tests on 14 cases in metals, twice the area moved the lowest segregation energy by 0.04 eV on average (6% of the mean size, and at most 0.20 eV), and the change in the work of separation by 0.05 eV on average (5% of the mean size, and at most 0.39 eV). Harder searches on other potentials found a form over 0.05 eV lower, in the bulk or at the boundary, in none of 40 random cases, and on the faces in 1 of 40.", "lab_check": "This sort missed its lab check, of segregation energies in metals. Differences between guests' enthalpies in one metal were off by 0.43 eV, or 139% of their measured size. The median of three of our higher-energy boundaries stood for a polycrystal. Ours is the lowest site's energy at 0 K, while a measurement is made hot, and averages over many sites.", "clean_boundary": {"method": "r²SCAN", "crystal": "bcc", "sigma": 13, "disorientation_deg": 22.62, "energy_J_m2": 1.951, "excess_volume_A": 0.21, "work_of_separation_J_m2": 4.9, "roomiest_hole_radius_A": 2.31, "roomiest_hole_radius_in_the_bulk_A": 1.76, "repeat_in_coincidence_cells": 1, "found_by": "A search of 3,068 trials on interatomic potentials, ranked by the learned PET-MAD, varied the grains' slide, the boundary's number of atoms and its repeat, at the crystal's composition. r²SCAN relaxed the lowest candidates, and this is the lowest of those that ended soundly, or the simplest that ties with it."}, "in_the_perfect_crystal": [{"form": "in place of Mo", "r²SCAN": {"site_without_the_guest": {"neighbours": "14 Mo at a mean 2.91 Å", "Voronoi_volume_A3": 15.6}, "guest_to_neighbours_A": {"Mo": [2.76, 2.76, 2.76, 2.76, 2.76, 2.76, 2.76, 2.77, 3.1, 3.1, 3.1, 3.1, 3.11, 3.11]}, "guest_Voronoi_volume_A3": 15.9, "largest_move_of_the_host_A": 0.05, "guest_Bader_charge_e": -0.96}}], "at_the_boundary": [{"form": "in place of Mo, 1.3 Å from the plane", "such_places_per_nm2": 7.9, "r²SCAN": {"site_without_the_guest": {"neighbours": "10 Mo at a mean 2.78 Å", "Voronoi_volume_A3": 16.1}, "guest_to_neighbours_A": {"Mo": [2.53, 2.62, 2.62, 2.62, 2.62, 2.76, 2.76, 2.86, 3.11, 3.12, 3.15]}, "guest_Voronoi_volume_A3": 15.7, "largest_move_of_the_host_A": 0.09, "guest_Bader_charge_e": -1.01, "segregation_energy_eV": -1.03}}, {"form": "in place of Mo, on the plane (the roomiest site)", "such_places_per_nm2": 3.95, "r²SCAN": {"site_without_the_guest": {"neighbours": "15 Mo at a mean 3.09 Å", "Voronoi_volume_A3": 18.9}, "guest_to_neighbours_A": {"Mo": [2.84, 2.86, 2.86, 2.87, 3.02, 3.02, 3.05, 3.06, 3.06, 3.06, 3.08, 3.11, 3.39]}, "guest_Voronoi_volume_A3": 19.0, "largest_move_of_the_host_A": 0.07, "guest_Bader_charge_e": -0.76, "segregation_energy_eV": -0.66}}, {"form": "in place of Mo, 2.2 Å from the plane", "such_places_per_nm2": 7.9, "r²SCAN": {"site_without_the_guest": {"neighbours": "12 Mo at a mean 2.89 Å", "Voronoi_volume_A3": 16.5}, "guest_to_neighbours_A": {"Mo": [2.65, 2.65, 2.68, 2.68, 2.73, 2.84, 2.85, 3.03, 3.03, 3.12, 3.13, 3.29]}, "guest_Voronoi_volume_A3": 16.6, "largest_move_of_the_host_A": 0.15, "guest_Bader_charge_e": -0.95, "segregation_energy_eV": -0.66}}, {"form": "in place of Mo, on the plane (the tightest site)", "such_places_per_nm2": 3.95, "r²SCAN": {"site_without_the_guest": {"neighbours": "13 Mo at a mean 2.84 Å", "Voronoi_volume_A3": 15.0}, "guest_to_neighbours_A": {"Mo": [2.65, 2.65, 2.66, 2.66, 2.76, 2.76, 2.77, 2.77, 2.95, 2.95, 3.07, 3.14, 3.14]}, "guest_Voronoi_volume_A3": 15.2, "largest_move_of_the_host_A": 0.08, "guest_Bader_charge_e": -1.01, "segregation_energy_eV": -0.48}}, {"form": "interstitial, on the plane", "such_places_per_nm2": 3.95, "r²SCAN": {"nearest_site_of_the_clean_cell_A": 2.29, "guest_to_neighbours_A": {"Mo": [2.51, 2.51, 2.52, 2.52, 2.53, 2.53, 2.57, 2.57, 2.96]}, "guest_Voronoi_volume_A3": 13.4, "largest_move_of_the_host_A": 0.24, "guest_Bader_charge_e": -1.21, "segregation_energy_eV": -0.41}}, {"form": "in place of Mo, 3.0 Å from the plane", "such_places_per_nm2": 7.9, "r²SCAN": {"site_without_the_guest": {"neighbours": "14 Mo at a mean 2.90 Å", "Voronoi_volume_A3": 15.4}, "guest_to_neighbours_A": {"Mo": [2.65, 2.65, 2.73, 2.73, 2.75, 2.75, 2.84, 2.85, 2.91, 2.92, 3.06, 3.13, 3.13]}, "guest_Voronoi_volume_A3": 15.5, "largest_move_of_the_host_A": 0.09, "guest_Bader_charge_e": -0.96, "segregation_energy_eV": -0.37}}], "lowest_form": {"segregation_energy_eV": {"r²SCAN": -1.03, "PBEsol": -0.94, "RPBE": -0.92}, "agreement": "The methods agree on the sign. In r²SCAN, PBEsol and RPBE the boundary binds the guest. They span 0.11 eV, or 11% of the largest."}, "cohesion": {"method": "The cell is parted at the weakest cut that was found for the clean boundary (others may be as weak) by 13 Å of vacuum, with a dipole correction, and relaxed. The change in the work of separation is the guest's energy on the faces less that in its lowest form at the boundary (Rice and Wang's measure), so a positive one strengthens it and a negative one embrittles it. This is ideal brittle parting, with no plasticity, and it matters only as far as the guest gathers there. r²SCAN relaxed 3 of the potential's forms on the faces.", "lab_check": "This sort passed its lab check, of the sign of a guest's effect on cohesion in metals. Most of those measurements are loose, and the size of the change is unchecked.", "with_the_guest_in_its_lowest_form_on_or_just_under_either_face": {"form": "in place of Mo, 0.6 Å beneath the outermost plane of a face, though open to the vacuum", "r²SCAN": {"site_without_the_guest": {"neighbours": "9 Mo at a mean 2.90 Å"}, "guest_to_neighbours_A": {"Mo": [2.62, 2.62, 2.63, 2.63, 2.92, 3.06, 3.06, 3.1, 3.13]}, "largest_move_of_the_host_A": 0.12, "guest_Bader_charge_e": -0.85, "change_in_work_function_eV": 0.03, "segregation_energy_eV": -1.83}, "change_in_work_of_separation_eV_per_guest": {"r²SCAN": -0.8, "PBEsol": -0.77, "RPBE": -0.81}, "at_this_coverage": {"r²SCAN": {"J_m2": -0.17, "percent_of_the_clean_work": -3.4}}, "agreement": "The methods agree on the sign. In r²SCAN, PBEsol and RPBE it lowers the work of separation of the boundary. They span 0.04 eV, or 5% of the largest."}, "with_the_guest_left_where_that_cut_finds_it": {"form": "in place of Mo, in the outermost plane of a face", "r²SCAN": {"site_without_the_guest": {"neighbours": "5 Mo at a mean 2.65 Å"}, "guest_to_neighbours_A": {"Mo": [2.61, 2.61, 2.61, 2.61, 2.81, 3.11, 3.11, 3.11]}, "largest_move_of_the_host_A": 0.12, "guest_Bader_charge_e": -0.88, "change_in_work_function_eV": 0.05, "segregation_energy_eV": -1.7}, "change_in_work_of_separation_eV_per_guest": {"r²SCAN": -0.66, "PBEsol": -0.64, "RPBE": -0.7}, "at_this_coverage": {"r²SCAN": {"J_m2": -0.14, "percent_of_the_clean_work": -2.8}}, "agreement": "The methods agree on the sign. In r²SCAN, PBEsol and RPBE it lowers the work of this parting, which isn't the easiest. They span 0.06 eV, or 9% of the largest."}}, "structure": {"about": "The lowest form at the boundary, relaxed in r²SCAN, in Å, from the guest outwards. The boundary is normal to z.", "cell": [[4.726, 8.033, 0.0], [-4.726, 8.033, 0.0], [0.0, 0.0, 26.383]], "atoms": "Rh 0.00 0.00 0.00; Mo 0.01 -0.07 2.53; Mo -1.58 -1.92 -0.82; Mo 1.58 -1.92 -0.82; Mo 1.59 1.30 -1.63; Mo -1.59 1.30 -1.63; Mo -1.58 1.81 1.35; Mo 1.59 1.82 1.35; Mo 0.00 -0.61 -2.79; Mo 3.11 -0.04 0.08; Mo -3.12 -0.04 0.08; Mo 0.00 3.14 -0.27; Mo 0.00 -3.10 1.28; Mo -3.16 -0.04 2.62; Mo 3.18 -0.04 2.61; Mo 0.00 -3.66 -2.10; Mo 0.00 2.52 -3.39; Mo 3.14 -0.61 -2.81; Mo -3.14 -0.61 -2.81; Mo -1.56 -1.88 3.53; Mo 1.58 -1.88 3.53; Mo 0.00 3.15 2.94; Mo -1.55 1.26 4.30; Mo 1.57 1.26 4.30; Mo 1.57 -2.44 -3.98; Mo -1.57 -2.44 -3.98; Mo -1.57 0.66 -4.64; Mo 1.57 0.66 -4.64; Mo 1.57 4.36 -2.10; Mo -1.57 4.36 -2.10; Mo -1.57 -4.88 -0.26; Mo 1.57 -4.89 -0.26; Mo -3.16 2.52 -3.41; Mo 3.16 2.52 -3.41; Mo -1.57 4.95 1.32; Mo 1.57 4.95 1.32; Mo 0.00 -0.61 5.50; Mo -1.56 -4.86 2.95; Mo 1.57 -4.86 2.95; Mo 0.00 -1.20 -5.84; Mo 0.01 -3.67 4.80; Mo 0.00 6.15 -0.84; Mo -3.15 -0.61 5.51; Mo 3.16 -0.61 5.51; Mo 0.00 -6.25 1.34; Mo 0.00 2.51 6.08; Mo 1.58 3.74 -5.25; Mo -1.58 3.74 -5.25; Mo -1.57 4.35 4.79; Mo 1.58 4.35 4.79; Mo -3.15 -1.21 -5.85; Mo 3.15 -1.21 -5.85; Mo 0.00 -4.29 -5.25; Mo 0.00 1.89 -6.52; Mo 0.00 5.60 -3.98; Mo 0.00 -6.76 -1.62; Mo 0.01 6.13 3.53; Mo -1.57 -2.45 6.67; Mo 1.58 -2.45 6.67; Mo -3.14 2.51 6.08; Mo 3.15 2.51 6.08; Mo -3.15 1.89 -6.52; Mo 3.15 1.89 -6.52; Mo -1.57 0.65 7.32; Mo 1.58 0.65 7.32; Mo -1.57 0.05 -7.67; Mo 1.58 0.05 -7.67; Mo -1.57 -3.07 -7.10; Mo 1.58 -3.07 -7.10; Mo 0.01 -6.75 4.33; Mo 0.00 -1.21 8.54; Mo 0.00 4.97 -7.10; Mo 0.00 5.59 6.67; Mo 0.00 -7.38 -4.64; Mo -1.57 3.74 7.93; Mo 1.58 3.74 7.93; Mo 0.00 -4.30 7.93; Mo 0.00 -1.83 -8.86; Mo -1.57 3.12 -8.39; Mo 1.58 3.12 -8.39; Mo -3.15 -1.21 8.54; Mo 3.16 -1.21 8.54; Mo 0.00 1.88 9.20; Mo -3.15 -1.83 -8.87; Mo 3.15 -1.83 -8.87; Mo 0.00 -4.92 -8.39; Mo 0.00 1.34 -9.65; Mo -3.15 1.89 9.20; Mo 3.16 1.88 9.20; Mo -3.15 1.34 -9.65; Mo 3.15 1.34 -9.65; Mo -1.57 -3.07 9.79; Mo 1.58 -3.07 9.79; Mo 0.00 -7.38 7.33; Mo -1.57 0.05 10.36; Mo 1.58 0.05 10.36; Mo -1.57 -0.52 -10.58; Mo 1.58 -0.52 -10.58; Mo 0.00 4.96 9.79; Mo -1.57 -3.72 -10.24; Mo 1.58 -3.72 -10.24; Mo 0.00 -7.98 -7.67; Mo 0.00 4.32 -10.24; Mo -1.57 3.12 11.08; Mo 1.58 3.12 11.08; Mo 0.00 -1.83 11.56; Mo 0.00 -2.36 -11.85; Mo -3.15 -1.84 11.56; Mo 3.15 -1.84 11.56; Mo 0.00 -4.92 11.08; Mo -1.57 2.53 -11.85; Mo 1.58 2.53 -11.85; Mo 0.00 1.34 12.34; Mo -3.15 -2.36 -11.85; Mo 3.15 -2.36 -11.85; Mo -3.15 1.34 12.34; Mo 3.15 1.34 12.34; Mo 0.00 7.52 -10.58; Mo 0.00 -5.50 -11.85; Mo 0.00 -7.98 10.36; Mo -1.57 -0.52 -13.12; Mo 1.58 -0.52 -13.12; Mo -1.57 -3.72 12.93; Mo 1.58 -3.72 12.93; Mo 0.00 4.32 12.93; Mo 0.00 7.52 -13.12"}, "run_times": ["relaxations with the learned potential PET-MAD, which propose the guest's sites, 3 runs (126 to 128 atoms): 76 to 96 s each on 16 vCPUs (AMD EPYC, Intel Xeon).", "r²SCAN relaxation, 12 runs (126 to 129 atoms): 177 to 765 s each on 8 vCPUs (AMD EPYC, AMD EPYC 9755, Intel Xeon).", "r²SCAN single point, with a search for lower electronic states, in the DFT code, 8 runs (126 to 128 atoms): 340 to 1,336 s each on 16 vCPUs (AMD EPYC, Intel Xeon).", "PBEsol stresses of the perfect crystal, for its lattice, in the DFT code (1 atoms): 5 s on 16 vCPUs (AMD EPYC).", "PBEsol single point, with a search for lower electronic states, in the DFT code, 2 runs (126 to 128 atoms): 243 to 355 s each on 16 vCPUs (AMD EPYC).", "PBEsol single point, with a search for lower electronic states, in the DFT code (128 atoms): 25 s on one H200.", "RPBE stresses of the perfect crystal, for its lattice, in the DFT code (1 atoms): 4 s on 16 vCPUs (AMD EPYC).", "RPBE single point, with a search for lower electronic states, in the DFT code, 2 runs (126 to 128 atoms): 309 to 623 s each on 16 vCPUs (Intel Xeon).", "RPBE single point, with a search for lower electronic states, in the DFT code (128 atoms): 15 s on one H200.", "r²SCAN single point, with a search for lower electronic states, in the DFT code, 2 runs (126 atoms): 40 to 65 s each on one H200.", "PBEsol single point, with a search for lower electronic states, in the DFT code, 4 runs (126 atoms): 26 to 34 s each on one H100.", "RPBE single point, with a search for lower electronic states, in the DFT code, 4 runs (126 atoms): 29 to 44 s each on one H100.", "r²SCAN relaxation (126 atoms): 16 s on one H200.", "r²SCAN relaxation, 4 runs (126 to 127 atoms): 18 to 27 s each on one H100.", "r²SCAN single point, with a search for lower electronic states, in the DFT code, 2 runs (126 atoms): 84 to 92 s each on one H100."]}